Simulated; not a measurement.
{"series": "Ge at the grain boundaries of Ir (fcc)", "what_changes": "the boundary", "about": "These values are gathered from the members' own records, and the series may have further members that aren't given here. A pair of members is compared in the methods that have both. The methods disagree on it if two put it in opposite orders, each by more than any stated margin, and it's otherwise too close to tell if one is within that margin. Signs are counted likewise. A percentage is null where the mean size is within the margin. Agreement between methods doesn't show that they're right.", "quantities": [{"quantity": "segregation energy, in eV: the guest's lowest form at the boundary less its lowest in the bulk, so negative where it's bound", "methods_and_checks": ["r²SCAN relaxations, from a learned potential's search, with the other methods as single points on those structures, scaled to their own lattices. They're at 0 K, with one guest in a small periodic cell. In our tests on 14 cases in metals, twice the area moved the lowest segregation energy by 0.04 eV on average (6% of the mean size, and at most 0.20 eV), and the change in the work of separation by 0.05 eV on average (5% of the mean size, and at most 0.39 eV). Harder searches on other potentials found a form over 0.05 eV lower, in the bulk or at the boundary, in none of 40 random cases, and on the faces in 1 of 40. This sort missed its lab check, of segregation energies in metals. Differences between guests' enthalpies in one metal were off by 0.43 eV, or 139% of their measured size. The median of three of our higher-energy boundaries stood for a polycrystal. Ours is the lowest site's energy at 0 K, while a measurement is made hot, and averages over many sites."], "members": [{"member": "Σ11 (113)[1-10] symmetric tilt boundary", "r²SCAN": -0.57, "PBEsol": -0.58, "RPBE": -0.54}, {"member": "Σ3 (112)[1-10] symmetric tilt boundary", "r²SCAN": -0.58, "PBEsol": -0.59, "RPBE": -0.56}, {"member": "Σ5 (001) twist boundary", "r²SCAN": -0.84, "PBEsol": -0.86, "RPBE": -0.79}, {"member": "Σ5 (210)[001] symmetric tilt boundary", "r²SCAN": -1.25, "PBEsol": -1.25, "RPBE": -1.15}, {"member": "Σ5 (310)[001] symmetric tilt boundary", "r²SCAN": -0.86, "PBEsol": -0.87, "RPBE": -0.79}], "agreement": {"margin": 0.05, "all methods": {"on_each_member's_sign": {"agree": 5, "disagree": 0}, "on_each_pair's_order": {"agree": 8, "disagree": 0, "too_close_to_tell": 2}}, "PBEsol against r²SCAN": {"on_each_member's_sign": {"agree": 5, "disagree": 0}, "on_each_pair's_order": {"agree": 8, "disagree": 0, "too_close_to_tell": 2}, "mean_difference": -0.01, "mean_absolute_difference_as_percent_of_the_mean_size": 1.2, "mean_absolute_difference_in_changes_between_members_as_percent_of_their_mean_size": 2.4}, "RPBE against r²SCAN": {"on_each_member's_sign": {"agree": 5, "disagree": 0}, "on_each_pair's_order": {"agree": 8, "disagree": 0, "too_close_to_tell": 2}, "mean_difference": 0.054, "mean_absolute_difference_as_percent_of_the_mean_size": 6.6, "mean_absolute_difference_in_changes_between_members_as_percent_of_their_mean_size": 12.2}}}, {"quantity": "change in the ideal work of separation, in eV for each guest, when the boundary is parted into two free faces, with the guest in its lowest form on or just under either face", "methods_and_checks": ["r²SCAN relaxations, from a learned potential's search, with the other methods as single points on those structures, scaled to their own lattices. They're at 0 K, with one guest in a small periodic cell. In our tests on 14 cases in metals, twice the area moved the lowest segregation energy by 0.04 eV on average (6% of the mean size, and at most 0.20 eV), and the change in the work of separation by 0.05 eV on average (5% of the mean size, and at most 0.39 eV). Harder searches on other potentials found a form over 0.05 eV lower, in the bulk or at the boundary, in none of 40 random cases, and on the faces in 1 of 40. This sort passed its lab check, of the sign of a guest's effect on cohesion in metals. Most of those measurements are loose, and the size of the change is unchecked."], "members": [{"member": "Σ11 (113)[1-10] symmetric tilt boundary", "r²SCAN": -2.11, "PBEsol": -2.11, "RPBE": -1.96}, {"member": "Σ3 (112)[1-10] symmetric tilt boundary", "r²SCAN": -2.01, "PBEsol": -2.0, "RPBE": -1.84}, {"member": "Σ5 (001) twist boundary", "r²SCAN": -1.9, "PBEsol": -1.81, "RPBE": -1.75}, {"member": "Σ5 (210)[001] symmetric tilt boundary", "note": "Relaxed again without the guest, the host of the lowest form on the faces ends in another form, 0.36 eV below the clean parted cell in r²SCAN. The guest's energies there count from that host. If it takes that form only once the guest has gone, they're too high by as much. So its faces are metastable, and the value of a guest that disturbs them is unsure by up to about 0.5 eV.", "r²SCAN": -1.44, "PBEsol": -1.49, "RPBE": -1.32}, {"member": "Σ5 (310)[001] symmetric tilt boundary", "r²SCAN": -1.81, "PBEsol": -1.74, "RPBE": -1.69}], "agreement": {"margin": 0.05, "all methods": {"on_each_member's_sign": {"agree": 5, "disagree": 0}, "on_each_pair's_order": {"agree": 10, "disagree": 0}}, "PBEsol against r²SCAN": {"on_each_member's_sign": {"agree": 5, "disagree": 0}, "on_each_pair's_order": {"agree": 10, "disagree": 0}, "mean_difference": 0.024, "mean_absolute_difference_as_percent_of_the_mean_size": 2.4, "mean_absolute_difference_in_changes_between_members_as_percent_of_their_mean_size": 22.7}, "RPBE against r²SCAN": {"on_each_member's_sign": {"agree": 5, "disagree": 0}, "on_each_pair's_order": {"agree": 10, "disagree": 0}, "mean_difference": 0.142, "mean_absolute_difference_as_percent_of_the_mean_size": 7.7, "mean_absolute_difference_in_changes_between_members_as_percent_of_their_mean_size": 8.4}}}]}